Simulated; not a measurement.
{"formula": "MnUTe3", "space_group": "Cmcm", "property": "Bader charges", "method": {"name": "r²SCAN+rVV10, with Bader's analysis of the density", "program": "our DFT code", "known_error": "In our tests on over 100 crystals, our DFT code's and VASP's mean charges of an element differed by 0.01 e in the median, and by about 0.3 e at most, in perchlorates, where our DFT code's match a calculation with all the electrons."}, "notes": ["A Bader charge is not an oxidation state: in a salt it's usually smaller, and in an alloy it also counts how the atoms share the space.", "Our own script averages the atoms' charges, and gives any maximum of the density on a bond between two like atoms of a non-metal or metalloid to those atoms.", "Electrons between the atoms, as in an electride, count as an atom's unless the density has a maximum there.", "The values leave out spin–orbit coupling.", "The remaining notes are on the crystal's structure and ground state.", "A partly filled 5f shell has several states in r²SCAN, and a calculation can end in one that is up to 0.1 eV per atom above the lowest, with another gap and another ranking of the magnetic orders. In our tests, r²SCAN's volumes for metals with moments on uranium ran from 4% too small to 7% too large.", "DFT can miss strong correlation in the 5f bands of uranium, so the real states at the Fermi level may be quite different.", "r²SCAN+rVV10 can give a metal moments that are too large, or that the real one lacks, and can choose the wrong order."], "caution": "The crystal's structure or ground state is in some doubt; see the notes after the results.", "values": {"mean_charges_e": {"Mn": 0.99, "U": 1.7, "Te": -0.9}, "mean_basin_volumes_Å3": {"Mn": 13.4, "U": 22.6, "Te": 34.9}}, "structure": {"cell": {"a": 4.159, "b": 13.37, "c": 10.127}, "sites": [["Mn", "4a", 0, 0, 0], ["U", "4c", 0, 0.2452, 0.25], ["Te", "4c", 0, 0.9183, 0.25], ["Te", "8f", 0, 0.3559, 0.554]], "relaxed_in": "r²SCAN+rVV10", "starting_structure": "a guess, made by putting other elements into another crystal's structure, and relaxing or resizing it with learned potentials"}, "ground_state": {"method": "r²SCAN+rVV10", "program": "our DFT code", "energy_above_hull_meV_per_atom": 24, "magnetic_order": "ferromagnetic"}, "notes_on_the_results": {"notes": ["The remaining notes are on the crystal's structure and ground state.", "The ground state's moments on uranium are the spins alone, without the orbital moments that spin–orbit coupling brings. The real moments on uranium, and their order, may be quite different, and in many such metals they vanish."]}, "run_times": {"this_property": ["Our DFT code, r²SCAN+rVV10 single point with Bader charges (10 atoms, 320 k-points, spin-polarised): 90 s on 16 vCPUs (Intel Xeon)."]}}